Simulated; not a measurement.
{"material": "P4/mmm BaNb₇O₉(001) on Pa-3 PtP₂(100)", "family": "metals on semiconductors and insulators", "design": {"substrate": "PtP2", "film": "BaNb7O9", "fit": 1}, "method": "One abrupt interface between two stoichiometric slabs in vacuum, at 0 K, with the film strained to the substrate. The bulk runs that line the slabs up are on that build too, but HSE06's edges are from an earlier one, and keep the places that they have there against the middle of r²SCAN+rVV10's gap. Indices are on the axes of each space group's standard setting. Each crystal was relaxed beforehand in r²SCAN+rVV10 in VASP. The learned potential PET-MAD ranked its faces and endings, and with D3 chose the arrangement, and but for magnetic metals and some other magnets set the film's thinning and inner displacements and each slab's far face, which DFT holds as they are. On earlier builds of our DFT code (PAW, 480 eV, dipole correction), r²SCAN+rVV10 first relaxed up to 6 Å on each side of the interface, and the same atoms of each slab alone, for up to three pairs of endings. The values are those of the pair with the highest work of separation less the cost of its two cuts, which is the potential's less what the bare slabs gain in DFT. Band edges are those of the unstrained bulk crystals in HSE06, plus any spin–orbit shift, lined up by the atoms' potentials in each slab's middle, and followed to the interface along any field there. The spin–orbit shifts of PtP₂ are HSE06's own, on that build. They're how far the whole zone's edges move, against the mean potential, when the coupling is turned on.", "check_against_measurements": {"summary": "The barriers were compared with published measurements on 249 pairs, whatever face was measured and with a pair's two barriers related by its measured gap, and were 0.45 eV off for electrons and 0.53 for holes (root mean square), with the largest misses on wide gaps. Their differences between two substrates under one metal beat predicting none, though for electrons only narrowly without the gaps of over 5 eV, but those between two metals on one substrate didn't: they were 0.44 eV off against 0.38, though 70% of those measured at 0.2 eV or more had the right sign. The works were compared with those of 62 pairs, mostly from liquid drops on ceramics or glass and then raised by 28% (the median by which the solid metals' calculated surface energies exceed their liquids' measured surface tensions), and were 0.76 J/m² too high on average, most of all on nitrides, SiC and diamond, and their differences were worse than predicting none (1.04 against 0.54 J/m²). The dipole is unchecked. Where two metals' barriers were calculated to differ by 0.65 eV or more, the measured difference was typically a third of that, so a ranking of metals is the calculation's, and may not hold in real contacts. The 25 electron barriers that were calculated at 0.6 eV or less, with 1.5 eV or more for holes, were 0.5 eV too low on average. About a fifth of the library was added after this comparison: most of its magnets, ordered alloys and semimetals, every crystal of over 24 atoms, and those with Pr, Nd or a noble gas. Eleven electron barriers with those metals, seven of them Cr's, were then 0.77 eV off, or 0.43 without Cr on BN, which was 2.2 eV too low. Three more were stopped unfinished.", "properties": {"electron barrier": {"bar": "missed, with an error in a change of substrate of 0.63 eV, against a bar of 0.40 and 1.31 for predicting no change", "least_change_taken_as_resolved": "0.65 eV"}, "hole barrier": {"bar": "missed, with an error in a change of substrate of 0.80 eV, against a bar of 0.40 and 1.71 for predicting no change", "least_change_taken_as_resolved": "0.8 eV"}}, "failed": {"a barrier's change between two metals on one substrate": "an error of 0.44 eV, against a bar of 0.40 and 0.38 for predicting no change", "work of separation": "an error in a change of 1.04 J/m², against a bar of 0.45 and 0.54 for predicting no change"}}, "known_limit": "Against measurements of liquid metals on crystals with a gap, this method's works of separation did worse than predicting no change. They are those of ideal, clean faces, and can be many times the measured ones, above all on diamond, SiC and nitrides.", "warnings": ["Nothing tests how far the two crystals would react in time, or whether this interface could be grown. Other faces, endings or oxygen contents can give very different values."], "caution": "Some of these results are doubtful; see the notes after them.", "substrate": {"formula": "PtP2", "space_group": "Pa-3", "lattice_lengths_A": [5.713, 5.713, 5.713], "face": "(100)", "cells_in_the_ending": 1, "outer_planes_before_relaxing": "P₂, Pt₂ at 0.6 Å, P₂ at 1.3 Å, P₂ at 2.9 Å", "on_the_relaxed_bare_face": "each element's outermost atom lies at a depth of 0.0 Å for P and 0.7 Å for Pt", "hse06_gap_eV": 1.72, "r2scan_rvv10_gap_without_spin_orbit_coupling_eV": 1.41, "spin_orbit_coupling_included": true, "bare_ionisation_energy_eV": 6.08, "bare_electron_affinity_eV": 4.36}, "film": {"formula": "BaNb7O9", "space_group": "P4/mmm", "lattice_lengths_A": [4.191, 4.191, 12.408], "face": "(001)", "cells_in_the_ending": 1, "outer_planes_before_relaxing": "NbO₂, Nb₂O at 2.1 Å", "on_the_relaxed_bare_face": "each element's outermost atom lies at a depth of 0.0 Å for O, 0.1 Å for Nb and 10.5 Å for Ba", "note": "The lattice lengths are the unstrained crystal's, and the bare levels the strained film's.", "bare_work_function_eV": 2.73}, "fit": "2 cells of BaNb₇O₉(001) on 1 of PtP₂(100), with [1-10] along [010], in 32.6 Å² and 82 atoms; the film is strained by −3.6% and −3.6% in the plane and +2.3% along its normal", "values": {"electron_barrier_eV": 0.93, "hole_barrier_eV": 0.79, "work_of_separation_J_per_m2": 1.67, "shortest_distance_across_A": 2.63, "interface_dipole_eV": -2.56}, "standard_errors": {}, "definitions": {"electron_barrier_eV": "The substrate's conduction edge less the Fermi level.", "hole_barrier_eV": "The Fermi level less the substrate's valence edge.", "work_of_separation_J_per_m2": "The energy to part the interface into two relaxed slabs, with the film still strained.", "shortest_distance_across_A": "The shortest distance between an atom of the substrate and one of the film.", "interface_dipole_eV": "How far joining raises the film's levels against the substrate's, from where a common vacuum level puts them."}, "search": ["the learned potential PET-MAD, with D3's dispersion, relaxed 32 placings of 2 pairs of endings, and has a work of separation of 1.82 J/m² for this one", "PtP₂ ends, before relaxing and in one cell of its face, in P₂, Pt₂ at 0.6 Å, P₂ at 1.3 Å, P₂ at 2.9 Å", "BaNb₇O₉ ends, before relaxing and in one cell of its face, in NbO₂, Nb₂O at 2.1 Å"], "other_endings": ["in the same DFT with BaNb₇O₉ ending in BaO, NbO₂ at 2.0 Å, which ranks 0.33 J/m² behind: electron barrier 1.15 eV, hole barrier 0.58 eV, dipole −4.35 eV and work of separation 1.37 J/m², with a bare work function of 1.16 eV for BaNb₇O₉ and Ba–P nearest across (its joined cell's furthest atom, of Ba, moved 0.52 Å; less sure, for states deep in a bare slab's gap)"], "bonding": "shortest distance across 2.63 Å (Nb–P, the film's atom first); contacts within 1.17 times their covalent radii and 0.7 Å of both atoms' shortest: Nb–P 6.1 per nm² at 2.63 Å", "structure": {"cell_A": [[5.713, 0.0, 0.0], [0.0, 5.713, 0.0], [0.0, 0.0, 48.0]], "symbols": "P P Pt Pt P P P P Pt Pt P P P P Pt Pt P P P P Pt Pt P P P P Pt Pt P P P P Pt Pt P P P P Pt Pt P P P P Pt Pt P P Ba O O O Nb Nb Nb O Nb O O O Nb Nb Nb O O Ba O O O Nb Nb Nb O Nb O O O Nb Nb Nb O O", "substrate_atoms": 48, "positions_from_the_learned_potential_A": [[3.55, 3.59, 6.86], [5.02, 0.73, 6.86], [5.67, 2.86, 7.54], [2.9, 0.0, 7.54], [2.22, 2.24, 7.96], [0.63, 5.1, 7.96], [3.49, 5.07, 9.68], [5.08, 2.22, 9.68], [0.0, 5.71, 10.29], [2.85, 2.85, 10.29], [2.22, 0.64, 10.9], [0.64, 3.49, 10.9], [3.48, 3.48, 12.51], [5.08, 0.63, 12.51], [0.0, 2.86, 13.13], [2.86, 0.0, 13.13], [2.23, 2.23, 13.76], [0.63, 5.08, 13.76], [3.48, 5.08, 15.36], [5.08, 2.23, 15.36], [0.0, 0.0, 15.99], [2.86, 2.86, 15.99], [2.23, 0.63, 16.62], [0.63, 3.48, 16.62], [3.48, 3.48, 18.22], [5.08, 0.63, 18.22], [0.0, 2.86, 18.85], [2.86, 0.0, 18.85], [2.23, 2.23, 19.47], [0.63, 5.08, 19.47], [3.48, 5.08, 21.07], [5.08, 2.23, 21.07], [0.0, 0.0, 21.7], [2.86, 2.86, 21.7], [2.23, 0.63, 22.33], [0.63, 3.48, 22.33], [3.49, 3.5, 23.93], [5.08, 0.64, 23.93], [5.71, 2.85, 24.55], [2.86, 5.71, 24.55], [2.22, 2.22, 25.14], [0.64, 5.08, 25.14], [3.51, 5.09, 26.86], [5.06, 2.24, 26.86], [0.04, 0.01, 27.29], [2.81, 2.87, 27.29], [2.2, 0.73, 27.97], [0.66, 3.58, 27.97], [0.01, 0.78, 41.09], [5.71, 3.63, 41.14], [1.43, 5.06, 39.13], [4.29, 5.06, 39.13], [0.0, 3.63, 39.04], [1.43, 5.06, 36.99], [4.29, 5.06, 36.99], [0.0, 0.77, 36.9], [5.71, 3.63, 34.87], [1.43, 5.06, 34.84], [4.29, 5.06, 34.82], [5.71, 0.78, 32.84], [1.43, 5.06, 32.62], [4.29, 5.06, 32.59], [0.01, 3.64, 30.54], [1.46, 5.04, 30.61], [4.28, 5.07, 30.53], [2.87, 3.64, 41.09], [2.85, 0.77, 41.14], [4.29, 2.21, 39.13], [1.43, 2.21, 39.13], [2.86, 0.78, 39.04], [4.29, 2.2, 36.99], [1.44, 2.2, 36.99], [2.86, 3.63, 36.9], [2.86, 0.78, 34.87], [4.28, 2.21, 34.82], [1.43, 2.2, 34.84], [2.86, 3.63, 32.84], [4.29, 2.21, 32.59], [1.44, 2.2, 32.62], [2.85, 0.79, 30.54], [4.29, 2.21, 30.53], [1.41, 2.18, 30.61]], "relaxed_positions_A": [[3.55, 3.59, 6.86], [5.02, 0.73, 6.86], [5.67, 2.86, 7.54], [2.9, 0.0, 7.54], [2.22, 2.24, 7.96], [0.63, 5.1, 7.96], [3.49, 5.07, 9.68], [5.08, 2.22, 9.68], [0.0, 5.71, 10.29], [2.85, 2.85, 10.29], [2.22, 0.64, 10.9], [0.64, 3.49, 10.9], [3.48, 3.48, 12.51], [5.08, 0.63, 12.51], [0.0, 2.86, 13.13], [2.86, 0.0, 13.13], [2.23, 2.23, 13.76], [0.63, 5.08, 13.76], [3.48, 5.08, 15.36], [5.08, 2.23, 15.36], [0.0, 0.0, 15.99], [2.86, 2.86, 15.99], [2.23, 0.63, 16.62], [0.63, 3.48, 16.62], [3.48, 3.48, 18.22], [5.08, 0.63, 18.22], [0.0, 2.86, 18.85], [2.86, 0.0, 18.85], [2.23, 2.23, 19.47], [0.63, 5.08, 19.47], [3.48, 5.08, 21.07], [5.08, 2.23, 21.07], [0.0, 0.0, 21.7], [2.86, 2.86, 21.7], [2.23, 0.63, 22.33], [0.63, 3.48, 22.33], [3.49, 3.5, 23.94], [5.08, 0.64, 23.94], [5.71, 2.87, 24.56], [2.86, 5.72, 24.56], [2.22, 2.22, 25.17], [0.63, 5.08, 25.17], [3.49, 5.15, 26.85], [5.08, 2.29, 26.85], [0.02, 0.07, 27.31], [2.83, 2.92, 27.31], [2.21, 0.77, 28.02], [0.65, 3.63, 28.02], [0.0, 0.77, 41.1], [5.7, 3.62, 41.16], [1.42, 5.05, 39.14], [4.28, 5.05, 39.14], [-0.0, 3.62, 39.05], [1.42, 5.05, 37.01], [4.28, 5.04, 37.01], [-0.01, 0.76, 36.92], [5.71, 3.62, 34.86], [1.43, 5.04, 34.86], [4.28, 5.04, 34.86], [5.71, 0.76, 32.83], [1.43, 5.04, 32.66], [4.28, 5.05, 32.66], [0.01, 3.63, 30.57], [1.44, 5.04, 30.64], [4.28, 5.05, 30.59], [2.86, 3.62, 41.1], [2.85, 0.76, 41.16], [4.28, 2.19, 39.14], [1.43, 2.19, 39.14], [2.85, 0.76, 39.05], [4.28, 2.19, 37.01], [1.43, 2.19, 37.01], [2.85, 3.62, 36.92], [2.86, 0.76, 34.85], [4.28, 2.19, 34.86], [1.43, 2.19, 34.86], [2.86, 3.62, 32.83], [4.28, 2.19, 32.66], [1.43, 2.18, 32.66], [2.84, 0.77, 30.57], [4.29, 2.19, 30.59], [1.41, 2.18, 30.64]], "largest_force_eV_per_A": 0.069}, "notes_on_the_results": {"warnings": ["Alone, the slab of PtP₂ has states deep in its gap, as a face that isn't fully reconstructed does. Its bare levels, the dipole and the work may therefore be far from a real surface's, and so may the line-up where the crystals hardly bond.", "The comparison with measurements had no search of the whole zone, and took every spin–orbit shift from r²SCAN, so it doesn't test how the edges of PtP₂ are found here."]}, "run_times": ["structure search with the learned potential PET-MAD and D3 (82 atoms): 206 s on 16 vCPUs (AMD EPYC).", "r²SCAN+rVV10 potentials and edges of a bulk crystal in our DFT code (12 atoms): 4 s on 16 vCPUs (AMD EPYC).", "HSE06 band edges of a bulk crystal in our DFT code (12 atoms): 7 s on 16 vCPUs (AMD EPYC).", "r²SCAN+rVV10 relaxation of a slab in our DFT code, 4 runs (34 to 82 atoms): 83 to 2,372 s each on 16 vCPUs (AMD EPYC).", "r²SCAN+rVV10 single point of a slab in our DFT code, 3 runs (34 to 82 atoms): 60 to 396 s each on 16 vCPUs (AMD EPYC).", "r²SCAN+rVV10 relaxation of a slab in our DFT code, 2 runs (48 to 82 atoms): 89 to 715 s each on 16 vCPUs (AMD EPYC).", "r²SCAN+rVV10 single point of a slab in our DFT code, 2 runs (48 to 82 atoms): 67 to 215 s each on 16 vCPUs (AMD EPYC).", "r²SCAN+rVV10 single point of a slab in our DFT code, 2 runs (82 atoms): 244 to 377 s each on 16 vCPUs (Intel Xeon).", "r²SCAN+rVV10 single point of a slab in our DFT code, 4 runs (34 to 48 atoms): 33 to 343 s each on 8 vCPUs (AMD EPYC, Intel Xeon).", "potentials and band edges of a bulk crystal in our DFT code, in r²SCAN+rVV10 (12 atoms): 7 s on 16 vCPUs (Intel Xeon).", "r²SCAN+rVV10 relaxation of a slab in our DFT code (34 atoms): 360 s on 8 vCPUs (Intel Xeon).", "HSE06 band edges of PtP₂, at listed points and over the zone, in our DFT code (12 atoms): 14 s on 16 vCPUs (AMD EPYC).", "HSE06 band edges of PtP₂ over the zone, without and with spin–orbit coupling, each started from r²SCAN, in our DFT code (12 atoms): 183 s on 16 vCPUs (Intel Xeon)."]}